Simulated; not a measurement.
{"series": "Reactions with CH3C(O)OH in the gas: protolysis, by its H–CH3C(O)O, at a precursor's CH3", "what_changes": "the precursor, which may be a fragment of one or the product of its earlier exchanges, and may never have been made", "about": "These values are gathered from the members' own records, and the series may have further members that aren't given here. A pair of members is compared in the methods that have both. The methods disagree on it if two put it in opposite orders, each by more than any stated margin, and it's otherwise too close to tell if one is within that margin. Signs are counted likewise. A percentage is null where the mean size is within the margin. Agreement between methods doesn't show that they're right.", "quantities": [{"quantity": "the reaction's enthalpy at 298 K, in kJ/mol", "methods_and_checks": ["Single points in def2-TZVPD in PySCF, on ωB97X-D3(BJ) structures (or in a few cases ωB97X-V's) that the learned potential OrbMol-v2 proposed, with harmonic thermal terms. Each is one reaction of free molecules in the gas, which was listed by rule, and the pair may react faster in another way. Against measurements on small molecules, ωB97M-V missed three of our five marks. Its reaction enthalpies are off by 7 kJ/mol on average (8%) in 27 cases with no transition metal, which passed, and by 20 (24%) in 14 with one, which missed. Its 16 rates of abstraction are off threefold on average, which passed. Its 12 other rates are off twentyfold, and their changes between like cases by 106%, which missed. The worst are its only two of transition metals: Ti(NMe2)4 with NH3 is ten million times too slow, for no known reason, and Fe(CO)4 with H2, which changes spin, 20,000 times too fast. Its 20 activation energies are off by 7 kJ/mol (42%), which missed. In that order CCSD(T), which lacks that Ti case, is off by 6%, 16%, elevenfold, eightfold and 21%. Four more cases have no calculated rate. Nearly all the rates are of silanes and germanes, and none is of Mo, W, Ru, Rh or Ir, nor of an exchange between centres, a silylation, an addition to an oxo or a transfer of O."], "members": [{"member": "Al(CH3)2Cl + CH3C(O)OH → Al(CH3C(O)O)(CH3)Cl + CH4", "note": "Its own record has doubts.", "ωB97M-V": -213.8, "PW6B95-D3(BJ)": -217.3, "PBE0-D3(BJ)": -208.0, "r²SCAN-D4": -219.8}, {"member": "Al(CH3)3 + CH3C(O)OH → Al(CH3C(O)O)(CH3)2 + CH4", "ωB97M-V": -221.8, "PW6B95-D3(BJ)": -225.6, "PBE0-D3(BJ)": -215.9, "r²SCAN-D4": -227.5}, {"member": "Al(CH3CH(CH3)O)(CH3)2 + CH3C(O)OH → Al(CH3CH(CH3)O)(CH3C(O)O)(CH3) + CH4", "note": "Its own record has doubts.", "ωB97M-V": -212.5, "PW6B95-D3(BJ)": -217.1, "PBE0-D3(BJ)": -206.4, "r²SCAN-D4": -217.9}, {"member": "AlH(CH3)2 + CH3C(O)OH → AlH(CH3C(O)O)(CH3) + CH4", "note": "Its own record has doubts.", "ωB97M-V": -219.6, "PW6B95-D3(BJ)": -223.9, "PBE0-D3(BJ)": -214.2, "r²SCAN-D4": -225.7}, {"member": "B(CH3)3 + CH3C(O)OH → B(CH3)2(OC(CH3)(O)) + CH4", "ωB97M-V": -110.7, "PW6B95-D3(BJ)": -114.1, "PBE0-D3(BJ)": -104.4, "r²SCAN-D4": -111.0}, {"member": "Ga(CH3)3 + CH3C(O)OH → Ga(CH3C(O)O)(CH3)2 + CH4", "note": "Its own record has doubts.", "ωB97M-V": -159.5, "PW6B95-D3(BJ)": -162.9, "PBE0-D3(BJ)": -154.0, "r²SCAN-D4": -167.1}, {"member": "In(CH3)3 + CH3C(O)OH → In(CH3C(O)O)(CH3)2 + CH4", "note": "Its own record has doubts.", "ωB97M-V": -161.1, "PW6B95-D3(BJ)": -164.1, "PBE0-D3(BJ)": -155.5, "r²SCAN-D4": -170.9}, {"member": "Pt(CH3)3Cp + CH3C(O)OH → Pt(CH3C(O)O)(CH3)2Cp + CH4 (Cp is cyclopentadienyl, C5H5)", "note": "Its own record has doubts.", "ωB97M-V": -18.3, "PW6B95-D3(BJ)": -22.4, "PBE0-D3(BJ)": -13.9, "r²SCAN-D4": -27.8}, {"member": "Pt(MeCp)(CH3)3 + CH3C(O)OH → Pt(CH3C(O)O)(MeCp)(CH3)2 + CH4 (MeCp is methylcyclopentadienyl, C6H7)", "ωB97M-V": -22.5, "PW6B95-D3(BJ)": -26.8, "PBE0-D3(BJ)": -17.9, "r²SCAN-D4": -31.9}, {"member": "Si(CH3)3(N(CH3)2) + CH3C(O)OH → Si(CH3)2(N(CH3)2)(OC(CH3)(O)) + CH4", "ωB97M-V": -120.4, "PW6B95-D3(BJ)": -122.6, "PBE0-D3(BJ)": -111.3, "r²SCAN-D4": -120.5}, {"member": "Si(CH3)4 + CH3C(O)OH → Si(CH3)3(OC(CH3)(O)) + CH4", "ωB97M-V": -108.8, "PW6B95-D3(BJ)": -110.2, "PBE0-D3(BJ)": -100.6, "r²SCAN-D4": -109.7}, {"member": "SiCl(CH3)3 + CH3C(O)OH → SiCl(CH3)2(OC(CH3)(O)) + CH4", "ωB97M-V": -100.1, "PW6B95-D3(BJ)": -101.2, "PBE0-D3(BJ)": -91.6, "r²SCAN-D4": -101.1}, {"member": "SiH(CH3)3 + CH3C(O)OH → SiH(CH3)2(OC(CH3)(O)) + CH4", "ωB97M-V": -103.0, "PW6B95-D3(BJ)": -104.3, "PBE0-D3(BJ)": -94.8, "r²SCAN-D4": -103.5}, {"member": "Sn(CH3)4 + CH3C(O)OH → Sn(CH3C(O)O)(CH3)3 + CH4", "ωB97M-V": -92.7, "PW6B95-D3(BJ)": -95.3, "PBE0-D3(BJ)": -86.5, "r²SCAN-D4": -99.0}, {"member": "Ta(CH3)3Cl2 + CH3C(O)OH → Ta(CH3C(O)O)(CH3)2Cl2 + CH4", "ωB97M-V": -157.7, "PW6B95-D3(BJ)": -156.2, "PBE0-D3(BJ)": -146.0, "r²SCAN-D4": -159.8}], "agreement": {"margin": 4.0, "all methods": {"on_each_member's_sign": {"agree": 15, "disagree": 0}, "on_each_pair's_order": {"agree": 96, "disagree": 0, "too_close_to_tell": 9}}, "PW6B95-D3(BJ) against ωB97M-V": {"on_each_member's_sign": {"agree": 15, "disagree": 0}, "on_each_pair's_order": {"agree": 98, "disagree": 0, "too_close_to_tell": 7}, "mean_difference": -2.77, "mean_absolute_difference_as_percent_of_the_mean_size": 2.2, "mean_absolute_difference_in_changes_between_members_as_percent_of_their_mean_size": 2.4}, "PBE0-D3(BJ) against ωB97M-V": {"on_each_member's_sign": {"agree": 15, "disagree": 0}, "on_each_pair's_order": {"agree": 97, "disagree": 0, "too_close_to_tell": 8}, "mean_difference": 6.77, "mean_absolute_difference_as_percent_of_the_mean_size": 5.0, "mean_absolute_difference_in_changes_between_members_as_percent_of_their_mean_size": 2.8}, "r²SCAN-D4 against ωB97M-V": {"on_each_member's_sign": {"agree": 15, "disagree": 0}, "on_each_pair's_order": {"agree": 97, "disagree": 0, "too_close_to_tell": 8}, "mean_difference": -4.71, "mean_absolute_difference_as_percent_of_the_mean_size": 3.5, "mean_absolute_difference_in_changes_between_members_as_percent_of_their_mean_size": 5.5}}}, {"quantity": "the enthalpy of the fastest path's highest saddle over the free reactants at 298 K, in kJ/mol", "methods_and_checks": ["Single points in def2-TZVPD in PySCF, on ωB97X-D3(BJ) structures (or in a few cases ωB97X-V's) that the learned potential OrbMol-v2 proposed, with harmonic thermal terms. Each is one reaction of free molecules in the gas, which was listed by rule, and the pair may react faster in another way. Against measurements on small molecules, ωB97M-V missed three of our five marks. Its reaction enthalpies are off by 7 kJ/mol on average (8%) in 27 cases with no transition metal, which passed, and by 20 (24%) in 14 with one, which missed. Its 16 rates of abstraction are off threefold on average, which passed. Its 12 other rates are off twentyfold, and their changes between like cases by 106%, which missed. The worst are its only two of transition metals: Ti(NMe2)4 with NH3 is ten million times too slow, for no known reason, and Fe(CO)4 with H2, which changes spin, 20,000 times too fast. Its 20 activation energies are off by 7 kJ/mol (42%), which missed. In that order CCSD(T), which lacks that Ti case, is off by 6%, 16%, elevenfold, eightfold and 21%. Four more cases have no calculated rate. Nearly all the rates are of silanes and germanes, and none is of Mo, W, Ru, Rh or Ir, nor of an exchange between centres, a silylation, an addition to an oxo or a transfer of O."], "members": [{"member": "Al(CH3)2Cl + CH3C(O)OH → Al(CH3C(O)O)(CH3)Cl + CH4", "note": "Its own record has doubts.", "ωB97M-V": -83.5, "PW6B95-D3(BJ)": -82.3, "PBE0-D3(BJ)": -92.7, "r²SCAN-D4": -103.6}, {"member": "Al(CH3CH(CH3)O)(CH3)2 + CH3C(O)OH → Al(CH3CH(CH3)O)(CH3C(O)O)(CH3) + CH4", "note": "Its own record has doubts.", "ωB97M-V": -74.1, "PW6B95-D3(BJ)": -73.1, "PBE0-D3(BJ)": -82.7, "r²SCAN-D4": -93.3}, {"member": "AlH(CH3)2 + CH3C(O)OH → AlH(CH3C(O)O)(CH3) + CH4", "note": "Its own record has doubts.", "ωB97M-V": -82.5, "PW6B95-D3(BJ)": -82.4, "PBE0-D3(BJ)": -92.3, "r²SCAN-D4": -103.3}, {"member": "B(CH3)3 + CH3C(O)OH → B(CH3)2(OC(CH3)(O)) + CH4", "ωB97M-V": 27.9, "PW6B95-D3(BJ)": 28.6, "PBE0-D3(BJ)": 16.3, "r²SCAN-D4": 10.8}, {"member": "Ga(CH3)3 + CH3C(O)OH → Ga(CH3C(O)O)(CH3)2 + CH4", "note": "Its own record has doubts.", "ωB97M-V": -30.6, "PW6B95-D3(BJ)": -26.6, "PBE0-D3(BJ)": -38.8, "r²SCAN-D4": -52.2}, {"member": "In(CH3)3 + CH3C(O)OH → In(CH3C(O)O)(CH3)2 + CH4", "note": "Its own record has doubts.", "ωB97M-V": -29.3, "PW6B95-D3(BJ)": -24.2, "PBE0-D3(BJ)": -35.7, "r²SCAN-D4": -49.8}, {"member": "Pt(CH3)3Cp + CH3C(O)OH → Pt(CH3C(O)O)(CH3)2Cp + CH4 (Cp is cyclopentadienyl, C5H5)", "note": "Its own record has doubts.", "ωB97M-V": 122.9, "PBE0-D3(BJ)": 109.5, "r²SCAN-D4": 89.7}, {"member": "Pt(MeCp)(CH3)3 + CH3C(O)OH → Pt(CH3C(O)O)(MeCp)(CH3)2 + CH4 (MeCp is methylcyclopentadienyl, C6H7)", "ωB97M-V": 121.6, "PW6B95-D3(BJ)": 123.4, "PBE0-D3(BJ)": 108.0, "r²SCAN-D4": 86.0}, {"member": "Si(CH3)3(N(CH3)2) + CH3C(O)OH → Si(CH3)2(N(CH3)2)(OC(CH3)(O)) + CH4", "ωB97M-V": 147.2, "PW6B95-D3(BJ)": 145.2, "PBE0-D3(BJ)": 142.2, "r²SCAN-D4": 131.3}, {"member": "Si(CH3)4 + CH3C(O)OH → Si(CH3)3(OC(CH3)(O)) + CH4", "ωB97M-V": 164.2, "PW6B95-D3(BJ)": 164.1, "PBE0-D3(BJ)": 159.1, "r²SCAN-D4": 148.8}, {"member": "SiCl(CH3)3 + CH3C(O)OH → SiCl(CH3)2(OC(CH3)(O)) + CH4", "ωB97M-V": 142.2, "PW6B95-D3(BJ)": 140.7, "PBE0-D3(BJ)": 135.3, "r²SCAN-D4": 127.0}, {"member": "SiH(CH3)3 + CH3C(O)OH → SiH(CH3)2(OC(CH3)(O)) + CH4", "ωB97M-V": 152.9, "PW6B95-D3(BJ)": 152.5, "PBE0-D3(BJ)": 145.3, "r²SCAN-D4": 136.1}, {"member": "Sn(CH3)4 + CH3C(O)OH → Sn(CH3C(O)O)(CH3)3 + CH4", "ωB97M-V": 100.4, "PW6B95-D3(BJ)": 100.1, "PBE0-D3(BJ)": 93.5, "r²SCAN-D4": 78.1}, {"member": "Ta(CH3)3Cl2 + CH3C(O)OH → Ta(CH3C(O)O)(CH3)2Cl2 + CH4", "ωB97M-V": -3.6, "PW6B95-D3(BJ)": 0.8, "PBE0-D3(BJ)": -3.4, "r²SCAN-D4": -11.9}], "agreement": {"margin": 4.0, "all methods": {"on_each_member's_sign": {"agree": 13, "disagree": 0, "too_close_to_tell": 1}, "on_each_pair's_order": {"agree": 87, "disagree": 0, "too_close_to_tell": 4}}, "PBE0-D3(BJ) against ωB97M-V": {"on_each_member's_sign": {"agree": 13, "disagree": 0, "too_close_to_tell": 1}, "on_each_pair's_order": {"agree": 87, "disagree": 0, "too_close_to_tell": 4}, "mean_difference": -8.01, "mean_absolute_difference_as_percent_of_the_mean_size": 8.8, "mean_absolute_difference_in_changes_between_members_as_percent_of_their_mean_size": 3.6}, "r²SCAN-D4 against ωB97M-V": {"on_each_member's_sign": {"agree": 13, "disagree": 0, "too_close_to_tell": 1}, "on_each_pair's_order": {"agree": 88, "disagree": 0, "too_close_to_tell": 3}, "mean_difference": -20.1, "mean_absolute_difference_as_percent_of_the_mean_size": 22.0, "mean_absolute_difference_in_changes_between_members_as_percent_of_their_mean_size": 6.7}, "PW6B95-D3(BJ) against ωB97M-V": {"on_each_member's_sign": {"agree": 12, "disagree": 0, "too_close_to_tell": 1}, "on_each_pair's_order": {"agree": 76, "disagree": 0, "too_close_to_tell": 2}, "mean_difference": 1.08, "mean_absolute_difference_as_percent_of_the_mean_size": 1.9, "mean_absolute_difference_in_changes_between_members_as_percent_of_their_mean_size": 2.2}}}]}